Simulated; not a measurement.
{"material": "P4₂/nmc ZrO₂(001) on Pnnm RuP₂(101)", "family": "junctions of semiconductors and insulators", "design": {"substrate": "RuP2", "film": "ZrO2 P4_2/nmc", "fit": 1}, "method": "One abrupt interface between two stoichiometric slabs in vacuum, at 0 K, with the film strained to the substrate. Indices are on the axes of each space group's standard setting. Each crystal was relaxed beforehand in r²SCAN+rVV10 in VASP. The learned potential PET-MAD ranked its faces and endings, and with D3 chose the arrangement, and but for magnetic metals and some other magnets set the film's thinning and inner displacements and each slab's far face, which DFT holds as they are. r²SCAN+rVV10 in our DFT code (PAW, 480 eV, dipole correction) relaxed up to 6 Å on each side of the interface, and the same atoms of each slab alone, for up to three pairs of endings. The values are those of the pair with the highest work of separation less the cost of its two cuts, which is the potential's less what the bare slabs gain in DFT. Band edges are those of the unstrained bulk crystals in HSE06, plus any spin–orbit shift from r²SCAN in VASP, lined up by the atoms' potentials in each slab's middle, and followed to the interface along any field there.", "check_against_measurements": {"summary": "The valence offsets were compared with published measurements on 103 pairs, whatever face was measured, and the conduction offsets on 40, many of them derived from measured gaps. They were 0.91 and 0.93 eV off (root mean square). Half of the valence offsets were within 0.38 eV, but 19 missed by over 1 eV, and the worst by 3.9 eV. Sorted afterwards, those with a face that is said to be made neutral by a partly filled plane, or with a warning of a field, did no better than predicting no change, and those with a gap of over 6 eV were about 1.2 eV off. The work and the dipole are unchecked. About a fifth of the library was added after this comparison: most of its magnets, ordered alloys and semimetals, every crystal of over 24 atoms, and those with Pr, Nd or a noble gas.", "properties": {"valence offset": {"bar": "missed, with a mean error in a change of 0.92 eV, against a bar of 0.35 and 1.76 for predicting no change", "least_change_taken_as_resolved": "0.95 eV"}, "conduction offset": {"bar": "missed, with a mean error in a change of 0.70 eV, against a bar of 0.35 and 1.42 for predicting no change", "least_change_taken_as_resolved": "0.95 eV"}}}, "warnings": ["Nothing tests how far the two crystals would react in time, or whether this interface could be grown. Other faces, endings or oxygen contents can give very different values."], "caution": "Some of these results are doubtful; see the notes after them.", "substrate": {"formula": "RuP2", "space_group": "Pnnm", "lattice_lengths_A": [5.105, 5.891, 2.889], "face": "(101)", "cells_in_the_ending": 1, "outer_planes_before_relaxing": "P₂, Ru₂ at 0.4 Å, P₂ at 0.8 Å, P₂ at 2.5 Å", "on_the_relaxed_bare_face": "each element's outermost atom lies at a depth of 0.0 Å for P and 0.4 Å for Ru", "hse06_gap_eV": 1.05, "r2scan_rvv10_gap_without_spin_orbit_coupling_eV": 0.61, "spin_orbit_coupling_included": true, "bare_ionisation_energy_eV": 5.53, "bare_electron_affinity_eV": 4.49}, "film": {"formula": "ZrO2", "space_group": "P4_2/nmc", "lattice_lengths_A": [3.596, 3.596, 5.201], "face": "(001)", "cells_in_the_ending": 1, "outer_planes_before_relaxing": "O, Zr at 1.0 Å, O at 2.1 Å, O at 2.6 Å", "on_the_relaxed_bare_face": "each element's outermost atom lies at a depth of 0.0 Å for O and 0.8 Å for Zr", "note": "The lattice lengths are the unstrained crystal's, and the bare levels the strained film's.", "hse06_gap_eV": 5.69, "r2scan_rvv10_gap_without_spin_orbit_coupling_eV": 4.58, "spin_orbit_coupling_included": true, "bare_ionisation_energy_eV": 8.56, "bare_electron_affinity_eV": 2.87}, "fit": "5 cells of ZrO₂(001) on 2 of RuP₂(101), with [2-10] along [11-1], in 69.1 Å² and 213 atoms; the film is strained by +3.6% and +3.2% in the plane and −1.1% along its normal", "values": {"valence_offset_eV": -3.68, "conduction_offset_eV": 0.97, "work_of_separation_J_per_m2": 1.32, "shortest_distance_across_A": 1.7, "interface_dipole_eV": -0.65, "alignment": "straddling (type I), with the lower conduction edge in RuP₂ and the higher valence edge in RuP₂"}, "standard_errors": {}, "definitions": {"valence_offset_eV": "The film's valence edge less the substrate's.", "conduction_offset_eV": "The film's conduction edge less the substrate's.", "work_of_separation_J_per_m2": "The energy to part the interface into two relaxed slabs, with the film still strained.", "shortest_distance_across_A": "The shortest distance between an atom of the substrate and one of the film.", "interface_dipole_eV": "How far joining raises the film's levels against the substrate's, from where a common vacuum level puts them."}, "search": ["the learned potential PET-MAD, with D3's dispersion, relaxed 32 placings, and has a work of separation of 1.35 J/m² for this one", "RuP₂ ends, before relaxing and in one cell of its face, in P₂, Ru₂ at 0.4 Å, P₂ at 0.8 Å, P₂ at 2.5 Å", "ZrO₂ ends, before relaxing and in one cell of its face, in O, Zr at 1.0 Å, O at 2.1 Å, O at 2.6 Å"], "other_endings": [], "bonding": "shortest distance across 1.70 Å (O–P, the film's atom first); contacts within 1.17 times their covalent radii and 0.7 Å of both atoms' shortest: O–P 2.9 per nm² at 1.70 Å, O–Ru 4.3 per nm² at 2.17–2.37 Å, Zr–P 7.2 per nm² at 2.79–3.29 Å, Zr–Ru 1.4 per nm² at 3.43 Å", "structure": {"cell_A": [[5.865, 5.891, 0.0], [-5.865, 5.891, 0.0], [0.0, 0.0, 53.76]], "symbols": "P P Ru Ru P P P P Ru Ru P P P P Ru Ru P P P P Ru Ru P P P P Ru Ru P P P P Ru Ru P P P P Ru Ru P P P P Ru Ru P P P P Ru Ru P P P P Ru Ru P P P P Ru Ru P P P P Ru Ru P P P P Ru Ru P P P P Ru Ru P P P P Ru Ru P P P P Ru Ru P P P P Ru Ru P P P P Ru Ru P P O Zr O O Zr O O Zr O O Zr O O Zr O O Zr O O Zr O O Zr O O Zr O O Zr O O Zr O O Zr O O Zr O O Zr O O Zr O O Zr O O Zr O O Zr O O Zr O O Zr O O Zr O O Zr O O Zr O O Zr O O Zr O O Zr O O Zr O O Zr O O Zr O O Zr O O Zr O O Zr O O Zr O O Zr O O Zr O", "substrate_atoms": 108, "positions_from_the_learned_potential_A": [[-1.04, 9.61, 6.87], [1.89, 5.12, 6.86], [-0.27, 5.83, 7.27], [2.66, 3.01, 7.27], [0.47, 2.19, 7.38], [-2.46, 6.65, 7.38], [3.39, 3.68, 9.27], [0.46, 5.16, 9.27], [-1.76, 5.9, 9.7], [1.17, 2.94, 9.7], [-1.02, 8.09, 10.07], [-3.95, 6.64, 10.07], [1.95, 3.69, 11.77], [4.88, 5.15, 11.77], [-3.19, 5.89, 12.17], [-0.26, 8.84, 12.17], [-2.47, 8.09, 12.58], [0.46, 0.74, 12.58], [0.53, 3.69, 14.28], [3.46, 5.15, 14.28], [-4.62, 5.89, 14.69], [-1.68, 8.84, 14.69], [1.97, 2.2, 15.1], [-0.96, 6.64, 15.1], [-0.89, 9.58, 16.8], [2.04, 5.15, 16.8], [-0.17, 5.89, 17.2], [2.76, 2.95, 17.2], [0.55, 2.2, 17.61], [-2.39, 6.64, 17.61], [3.55, 3.69, 19.31], [0.62, 5.15, 19.31], [-1.6, 5.89, 19.72], [1.34, 2.95, 19.72], [-0.88, 8.09, 20.13], [-3.81, 6.64, 20.13], [2.13, 3.69, 21.82], [5.06, 5.15, 21.82], [-3.02, 5.89, 22.23], [-0.09, 8.84, 22.23], [-2.3, 8.09, 22.64], [0.63, 0.74, 22.64], [0.7, 3.69, 24.33], [3.64, 5.15, 24.33], [-4.43, 5.9, 24.72], [-1.5, 8.84, 24.75], [2.16, 2.22, 25.18], [-0.77, 6.63, 25.2], [-0.79, 9.61, 26.88], [2.16, 5.17, 26.92], [0.01, 0.04, 27.15], [2.89, 2.96, 27.19], [0.59, 2.25, 27.64], [-2.27, 6.66, 27.71], [-1.04, 3.72, 6.87], [-3.98, 5.12, 6.86], [5.6, 5.83, 7.27], [2.66, 8.9, 7.27], [0.47, 8.08, 7.38], [3.4, 6.65, 7.38], [-2.48, 3.68, 9.27], [0.46, 11.05, 9.27], [4.11, 5.9, 9.7], [1.17, 8.83, 9.7], [-1.02, 2.2, 10.07], [1.91, 6.64, 10.07], [1.95, 9.58, 11.77], [-0.98, 5.15, 11.77], [2.67, 5.89, 12.17], [-0.26, 2.95, 12.17], [3.39, 8.09, 12.58], [0.46, 6.64, 12.58], [0.53, 9.58, 14.28], [-2.4, 5.15, 14.28], [1.25, 5.89, 14.69], [-1.68, 2.95, 14.69], [1.97, 8.09, 15.1], [4.9, 6.64, 15.1], [-0.89, 3.69, 16.8], [-3.83, 5.15, 16.8], [5.69, 5.89, 17.2], [2.76, 8.84, 17.2], [0.55, 8.09, 17.61], [3.48, 6.64, 17.61], [-2.32, 3.69, 19.31], [0.62, 11.04, 19.31], [4.27, 5.89, 19.72], [1.34, 8.84, 19.72], [-0.88, 2.2, 20.13], [2.06, 6.64, 20.13], [2.13, 9.58, 21.82], [-0.81, 5.15, 21.82], [2.85, 5.89, 22.23], [-0.09, 2.95, 22.23], [3.57, 8.09, 22.64], [0.63, 6.64, 22.64], [0.7, 9.58, 24.32], [-2.23, 5.15, 24.34], [1.43, 5.9, 24.77], [-1.51, 2.95, 24.7], [2.15, 8.1, 25.12], [5.09, 6.61, 25.16], [-0.82, 3.69, 26.82], [-3.67, 5.15, 26.88], [-0.05, 5.86, 27.23], [2.88, 8.83, 27.1], [0.7, 8.09, 27.65], [3.68, 6.73, 27.67], [1.22, 4.4, 46.9], [3.05, 3.79, 46.05], [3.36, 5.65, 45.25], [0.57, 4.64, 44.17], [0.88, 6.46, 43.33], [2.75, 6.12, 42.44], [0.5, 5.27, 41.54], [2.36, 5.0, 40.61], [2.95, 6.77, 39.61], [0.6, 5.59, 39.04], [1.19, 7.36, 38.05], [2.95, 6.77, 37.04], [0.6, 5.6, 36.47], [2.36, 5.0, 35.47], [3.15, 6.71, 34.54], [1.1, 5.41, 33.72], [1.86, 7.09, 32.83], [3.66, 6.59, 31.98], [1.38, 5.87, 31.04], [3.16, 5.1, 30.46], [3.71, 6.77, 29.33], [-1.13, 9.12, 46.9], [0.7, 8.51, 46.05], [1.02, 10.37, 45.25], [-1.78, 9.35, 44.17], [4.39, 5.28, 43.33], [0.4, 10.83, 42.44], [4.02, 4.1, 41.54], [0.02, 9.72, 40.61], [-5.26, 5.59, 39.61], [4.12, 4.41, 39.04], [4.71, 6.18, 38.05], [-5.26, 5.6, 37.04], [4.12, 4.42, 36.47], [0.02, 9.72, 35.47], [-5.03, 5.52, 34.52], [-1.27, 10.16, 33.76], [5.44, 5.9, 32.84], [-4.49, 5.49, 31.92], [-0.88, 10.39, 31.14], [0.95, 10.12, 30.25], [-4.85, 5.9, 29.28], [0.05, 0.87, 46.9], [-3.99, 6.15, 46.05], [-3.68, 8.01, 45.25], [-0.61, 1.1, 44.17], [-0.3, 2.93, 43.33], [1.58, 2.58, 42.44], [-0.67, 1.74, 41.54], [1.19, 1.47, 40.61], [1.78, 3.24, 39.61], [-0.57, 2.06, 39.04], [0.02, 3.82, 38.05], [1.78, 3.24, 37.04], [-0.57, 2.06, 36.47], [1.19, 1.47, 35.47], [2.05, 3.13, 34.47], [-0.07, 1.89, 33.69], [0.71, 3.56, 32.79], [2.52, 3.36, 31.83], [0.27, 2.25, 30.99], [-3.83, 7.67, 29.98], [2.86, 3.5, 29.27], [-2.3, 5.58, 46.9], [-0.47, 4.97, 46.05], [-0.16, 6.83, 45.25], [-2.95, 5.82, 44.17], [-2.64, 7.64, 43.33], [-0.77, 7.29, 42.44], [-3.02, 6.45, 41.54], [-1.16, 6.18, 40.61], [-0.57, 7.95, 39.61], [-2.92, 6.77, 39.04], [-2.33, 8.54, 38.05], [-0.57, 7.95, 37.04], [-2.91, 6.77, 36.47], [-1.16, 6.18, 35.47], [-0.29, 7.86, 34.48], [-2.39, 6.61, 33.7], [-1.63, 8.31, 32.81], [0.14, 7.93, 31.87], [-2.17, 6.97, 31.06], [-0.37, 6.54, 30.18], [0.34, 8.32, 29.29], [2.39, 7.94, 46.9], [4.22, 7.33, 46.05], [-1.33, 3.3, 45.25], [1.74, 8.17, 44.17], [-3.82, 4.1, 43.33], [-1.94, 3.76, 42.44], [1.67, 8.81, 41.54], [-2.33, 2.65, 40.61], [-1.74, 4.41, 39.61], [1.78, 9.13, 39.04], [-3.5, 5.0, 38.05], [-1.74, 4.42, 37.04], [1.78, 9.13, 36.47], [-2.33, 2.65, 35.47], [-1.43, 4.32, 34.45], [2.35, 8.99, 33.62], [-2.68, 4.76, 32.73], [-0.9, 4.47, 31.75], [-3.08, 3.54, 30.82], [-1.25, 3.11, 29.92], [-0.4, 4.78, 29.2]], "relaxed_positions_A": [[-1.04, 9.61, 6.87], [1.89, 5.12, 6.86], [-0.27, 5.83, 7.27], [2.66, 3.01, 7.27], [0.47, 2.19, 7.38], [-2.46, 6.65, 7.38], [3.39, 3.68, 9.27], [0.46, 5.16, 9.27], [-1.76, 5.9, 9.7], [1.17, 2.94, 9.7], [-1.02, 8.09, 10.07], [-3.95, 6.64, 10.07], [1.95, 3.69, 11.77], [4.88, 5.15, 11.77], [-3.19, 5.89, 12.17], [-0.26, 8.84, 12.17], [-2.47, 8.09, 12.58], [0.46, 0.74, 12.58], [0.53, 3.69, 14.28], [3.46, 5.15, 14.28], [-4.62, 5.89, 14.69], [-1.68, 8.84, 14.69], [1.97, 2.2, 15.1], [-0.96, 6.64, 15.1], [-0.89, 9.58, 16.8], [2.04, 5.15, 16.8], [-0.17, 5.89, 17.2], [2.76, 2.95, 17.2], [0.55, 2.2, 17.61], [-2.39, 6.64, 17.61], [3.55, 3.69, 19.31], [0.62, 5.15, 19.31], [-1.6, 5.89, 19.72], [1.34, 2.95, 19.72], [-0.88, 8.09, 20.13], [-3.81, 6.64, 20.13], [2.13, 3.69, 21.82], [5.06, 5.15, 21.82], [-3.02, 5.89, 22.23], [-0.09, 8.84, 22.23], [-2.3, 8.09, 22.64], [0.63, 0.74, 22.64], [0.71, 3.69, 24.33], [3.64, 5.14, 24.33], [-4.42, 5.89, 24.75], [-1.5, 8.84, 24.75], [2.14, 2.21, 25.2], [-0.79, 6.65, 25.2], [-0.82, 9.62, 26.89], [2.11, 5.16, 26.95], [-0.03, 0.05, 27.17], [2.86, 2.98, 27.21], [0.52, 2.28, 27.69], [-2.29, 6.67, 27.81], [-1.04, 3.72, 6.87], [-3.98, 5.12, 6.86], [5.6, 5.83, 7.27], [2.66, 8.9, 7.27], [0.47, 8.08, 7.38], [3.4, 6.65, 7.38], [-2.48, 3.68, 9.27], [0.46, 11.05, 9.27], [4.11, 5.9, 9.7], [1.17, 8.83, 9.7], [-1.02, 2.2, 10.07], [1.91, 6.64, 10.07], [1.95, 9.58, 11.77], [-0.98, 5.15, 11.77], [2.67, 5.89, 12.17], [-0.26, 2.95, 12.17], [3.39, 8.09, 12.58], [0.46, 6.64, 12.58], [0.53, 9.58, 14.28], [-2.4, 5.15, 14.28], [1.25, 5.89, 14.69], [-1.68, 2.95, 14.69], [1.97, 8.09, 15.1], [4.9, 6.64, 15.1], [-0.89, 3.69, 16.8], [-3.83, 5.15, 16.8], [5.69, 5.89, 17.2], [2.76, 8.84, 17.2], [0.55, 8.09, 17.61], [3.48, 6.64, 17.61], [-2.32, 3.69, 19.31], [0.62, 11.04, 19.31], [4.27, 5.89, 19.72], [1.34, 8.84, 19.72], [-0.88, 2.2, 20.13], [2.06, 6.64, 20.13], [2.13, 9.58, 21.82], [-0.81, 5.15, 21.82], [2.85, 5.89, 22.23], [-0.09, 2.95, 22.23], [3.57, 8.09, 22.64], [0.63, 6.64, 22.64], [0.7, 9.59, 24.34], [-2.22, 5.16, 24.33], [1.44, 5.89, 24.78], [-1.51, 2.96, 24.7], [2.15, 8.08, 25.11], [5.08, 6.62, 25.14], [-0.84, 3.71, 26.78], [-3.7, 5.19, 26.92], [-0.09, 5.86, 27.25], [2.82, 8.84, 27.12], [0.63, 8.07, 27.66], [3.66, 6.73, 27.63], [1.28, 4.46, 46.87], [3.11, 3.85, 46.03], [3.42, 5.71, 45.22], [0.62, 4.69, 44.14], [0.93, 6.52, 43.31], [2.81, 6.17, 42.42], [0.56, 5.33, 41.51], [2.42, 5.06, 40.59], [3.01, 6.83, 39.59], [0.66, 5.65, 39.02], [1.25, 7.41, 38.02], [3.01, 6.83, 37.02], [0.66, 5.65, 36.45], [2.42, 5.06, 35.44], [3.19, 6.77, 34.53], [1.12, 5.48, 33.73], [1.88, 7.15, 32.81], [3.68, 6.66, 31.97], [1.39, 5.88, 31.05], [3.17, 5.16, 30.41], [3.69, 6.89, 29.33], [-1.07, 9.17, 46.87], [0.76, 8.56, 46.03], [1.07, 10.42, 45.22], [-1.72, 9.4, 44.14], [4.45, 5.34, 43.31], [0.46, 10.88, 42.42], [4.08, 4.15, 41.51], [0.07, 9.77, 40.59], [-5.21, 5.65, 39.59], [4.18, 4.47, 39.02], [4.77, 6.23, 38.02], [-5.2, 5.65, 37.02], [4.18, 4.47, 36.45], [0.07, 9.77, 35.44], [-4.98, 5.57, 34.51], [-1.24, 10.22, 33.78], [5.45, 5.97, 32.82], [-4.48, 5.5, 31.93], [-0.89, 10.42, 31.17], [0.93, 10.14, 30.24], [-4.92, 5.94, 29.33], [0.1, 0.92, 46.87], [-3.93, 6.2, 46.03], [-3.62, 8.06, 45.22], [-0.55, 1.16, 44.14], [-0.24, 2.98, 43.31], [1.63, 2.64, 42.42], [-0.62, 1.79, 41.51], [1.25, 1.52, 40.59], [1.83, 3.29, 39.59], [-0.51, 2.11, 39.02], [0.07, 3.88, 38.02], [1.84, 3.29, 37.02], [-0.51, 2.12, 36.45], [1.25, 1.52, 35.44], [2.09, 3.19, 34.48], [-0.04, 1.95, 33.72], [0.76, 3.62, 32.79], [2.57, 3.42, 31.86], [0.32, 2.25, 31.07], [-3.78, 7.66, 29.96], [2.86, 3.52, 29.31], [-2.24, 5.64, 46.87], [-0.41, 5.03, 46.03], [-0.1, 6.89, 45.22], [-2.89, 5.87, 44.14], [-2.59, 7.69, 43.31], [-0.71, 7.35, 42.42], [-2.96, 6.51, 41.51], [-1.1, 6.24, 40.59], [-0.51, 8.0, 39.59], [-2.86, 6.82, 39.02], [-2.27, 8.59, 38.02], [-0.51, 8.01, 37.02], [-2.86, 6.83, 36.45], [-1.1, 6.24, 35.44], [-0.23, 7.93, 34.47], [-2.35, 6.67, 33.71], [-1.59, 8.39, 32.78], [0.18, 7.99, 31.86], [-2.15, 6.98, 31.12], [-0.38, 6.54, 30.16], [0.29, 8.37, 29.3], [2.45, 7.99, 46.87], [4.28, 7.38, 46.03], [-1.27, 3.35, 45.22], [1.8, 8.23, 44.14], [-3.76, 4.16, 43.31], [-1.89, 3.81, 42.42], [1.73, 8.86, 41.51], [-2.27, 2.7, 40.59], [-1.69, 4.47, 39.59], [1.83, 9.18, 39.02], [-3.45, 5.06, 38.02], [-1.68, 4.47, 37.02], [1.84, 9.19, 36.45], [-2.27, 2.7, 35.44], [-1.41, 4.39, 34.46], [2.39, 9.04, 33.61], [-2.66, 4.83, 32.71], [-0.88, 4.47, 31.77], [-3.06, 3.59, 30.75], [-1.17, 3.07, 29.99], [-0.43, 4.76, 29.22]], "largest_force_eV_per_A": 0.035}, "notes_on_the_results": {"warnings": ["Alone, the slab of RuP₂ carries a field, by which its bare levels were moved 0.12 eV.", "Alone, the slab of RuP₂ has states deep in its gap, as a face that isn't fully reconstructed does. Its bare levels, the dipole and the work may therefore be far from a real surface's, and so may the line-up where the crystals hardly bond.", "The joined cell has next to no gap in r²SCAN, so the offsets depend on how the states there are filled.", "The joined cell has rearranged, moving an atom of O in ZrO₂ by 1.3 Å, and another search could end elsewhere.", "Alone, the slab of ZrO₂ has rearranged, moving an atom of Zr by 1.4 Å. Its bare levels are that slab's, and the work is measured against it.", "In the joined cell, through much of the slab of ZrO₂, some distances between neighbours have changed by about 0.5 Å beyond any strain, so it may no longer have the structure that is named."]}, "run_times": ["structure search with the learned potential PET-MAD and D3 (213 atoms): 622 s on 16 vCPUs (AMD EPYC).", "r²SCAN+rVV10 potentials and edges of a bulk crystal in our DFT code, 2 runs (6 atoms): 4 to 6 s each on 16 vCPUs (AMD EPYC).", "HSE06 band edges of a bulk crystal in our DFT code, 2 runs (6 atoms): 5 to 6 s each on 16 vCPUs (AMD EPYC).", "r²SCAN+rVV10 relaxation of a slab in our DFT code, 3 runs (105 to 213 atoms): 45 to 762 s each on 16 vCPUs (AMD EPYC, Intel Xeon).", "r²SCAN+rVV10 single point of a slab in our DFT code (213 atoms): 571 s on 60 vCPUs (AMD EPYC).", "r²SCAN+rVV10 single point of a slab in our DFT code, 2 runs (105 to 108 atoms): 178 to 221 s each on 16 vCPUs (Intel Xeon)."]}